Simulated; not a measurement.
{"series": "The midpoint of the slip by 1/6[1 1 -2] on (1 1 1) in fcc Ir(1−x)Ru(x)", "what_changes": "the composition", "about": "These values are gathered from the members' own records, and the series may have further members that aren't given here. A pair of members is compared in the methods that have both. The methods disagree on it if two put it in opposite orders, each by more than any stated margin, and it's otherwise too close to tell if one is within that margin. Signs are counted likewise. A percentage is null where the mean size is within the margin. Agreement between methods doesn't show that they're right.", "quantities": [{"quantity": "the fault's energy, in mJ/m²", "methods_and_checks": ["r²SCAN relaxed a member in the DFT code, with plane waves and PAW, and any other functional is a single point on that structure, scaled to its own volume but for HSE06 and TASK. The energy of slip hasn't been checked against measurements."], "members": [{"member": "x = 0", "r2SCAN": 709.0, "PBEsol": 720.0, "RPBE": 630.0}, {"member": "x = 0.167", "note": "Its 3 quasirandom cells span 1.2 mJ/m².", "r2SCAN": 749.0, "PBEsol": 761.0, "RPBE": 664.0}, {"member": "x = 0.333", "note": "Its 3 quasirandom cells span 2.1 mJ/m².", "r2SCAN": 738.0, "PBEsol": 752.0, "RPBE": 657.0}], "agreement": {"margin": 3.0, "all methods": {"on_each_member's_sign": {"agree": 3, "disagree": 0}, "on_each_pair's_order": {"agree": 3, "disagree": 0}}, "PBEsol against r2SCAN": {"on_each_member's_sign": {"agree": 3, "disagree": 0}, "on_each_pair's_order": {"agree": 3, "disagree": 0}, "mean_difference": 12.3, "mean_absolute_difference_as_percent_of_the_mean_size": 1.7, "mean_absolute_difference_in_changes_between_members_as_percent_of_their_mean_size": 7.5}, "RPBE against r2SCAN": {"on_each_member's_sign": {"agree": 3, "disagree": 0}, "on_each_pair's_order": {"agree": 3, "disagree": 0}, "mean_difference": -81.7, "mean_absolute_difference_as_percent_of_the_mean_size": 11.2, "mean_absolute_difference_in_changes_between_members_as_percent_of_their_mean_size": 15.0}}}]}